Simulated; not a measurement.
{"reaction": "MoOCl4 + Si(NH2)(OSiH3)3 → Mo(NHSi(OSiH3)3)(OH)Cl4", "site": "Si(NH2)(OSiH3)3 stands for an amino group on oxide. The surface is silicon oxynitride.", "what": "Addition across Mo=O. It breaks H–N, and makes Mo–N and H–O.", "about": "In area-selective deposition, unwanted growth often starts at a few sites or flaws of the surface that should stay bare. This is one first reaction at such a site, of a precursor, a fragment of one, an inhibitor, a co-reactant or a by-product. The second reactant is a small molecule that stands for one site of a surface, and its other groups only cap the bonds that would go on into the solid. It's free in the gas, so it lacks the solid's stiffness, crowding and neighbouring sites, and a cap that bends round and binds can set a value or a trend. Each molecule is taken as a monomer, though some dimerise, as many of Al's do. The entropies and rates are those of two free molecules, so they don't give a chance of sticking to a surface. The reaction was listed by rule, so the same pair may react faster in another way, and its molecules may never have been made. A complex may be held by a cap, and needn't be the lowest. Formulas show which atoms were joined at the start, and no multiple bonds.", "method": {"program": "PySCF 2.15.1, in Gaussian basis sets with density fitting. Elements beyond Kr have scalar-relativistic core potentials, and lighter ones no relativity.", "search": "The learned potential OrbMol-v2 searched each molecule's shapes, conformers and spins. It sought the path from random guesses with the bonds half made, and by drawing the free molecules together, and followed each saddle down on both sides. Isomers of one complex are taken to interconvert freely.", "structures": "The lowest few forms of each molecule and the lowest path's saddles were relaxed in ωB97X-D3(BJ), in def2-TZVP with def2-SVP on C and H. So were that path's intermediates, and the reactants' complex and the deepest one where the potential binds them by over 34 kJ/mol, in one whole spin. That functional also gave the harmonic vibrations (by finite differences), the dipoles, the Mayer bond orders and the Hirshfeld charges, whose free atoms are spherical, spin-restricted Hartree–Fock ones. A structure that is marked as repeated is ωB97X-V's instead, as are its vibrations.", "energies": "Single points on those structures in def2-TZVPD, with no counterpoise correction. ωB97M-V is the main method, and each molecule has the spin that is lowest in it. Open shells are unrestricted, and so is a singlet saddle, pair's complex or molecule with a partly filled d shell, where ωB97X-D3(BJ) finds that lower. Those states were tested for stability only in that functional, from which the others start. The d⁰ molecules of Cr, Ru and Os were tested too, unless a doubt says otherwise, but are taken as open shells only where all four functionals prefer that by 8 kJ/mol or more, since exact exchange favours it. Other singlet molecules are restricted and untested. r²SCAN has no exact exchange, and usually puts barriers too low. Spin–orbit coupling is left out, but for the levels of free O, OH and halogen atoms, which are from separate first-order PBE0 runs in our DFT code.", "thermal_terms": "Ideal gases at 1 bar, of rigid rotors with unscaled harmonic vibrations, each in one conformer. The entropy of modes under about 100 cm⁻¹ is damped by Grimme's formula. All the methods share these terms.", "rates": "Transition-state theory from the free reactants over each saddle, with Eckart's tunnelling. That is in series with their meeting, as hard spheres 5 Å across, and with the products' parting, by detailed balance with such a meeting (or for a single product, with its falling apart at kT/h). They're forward rates, in the limit of high pressure, with any complex in a steady state. An error of 10 kJ/mol changes one eightfold at 300 °C. The shared entropies' error can be tenfold too, and isn't in the spread."}, "known_errors": ["Against measurements on small molecules, ωB97M-V missed three of our five marks. Its reaction enthalpies are off by 7 kJ/mol on average (8%) in 27 cases with no transition metal, which passed, and by 20 (24%) in 14 with one, which missed. Its 16 rates of abstraction are off threefold on average, which passed. Its 12 other rates are off twentyfold, and their changes between like cases by 106%, which missed. The worst are its only two of transition metals: Ti(NMe2)4 with NH3 is ten million times too slow, for no known reason, and Fe(CO)4 with H2, which changes spin, 20,000 times too fast. Its 20 activation energies are off by 7 kJ/mol (42%), which missed. In that order CCSD(T), which lacks that Ti case, is off by 6%, 16%, elevenfold, eightfold and 21%. Four more cases have no calculated rate. Nearly all the rates are of silanes and germanes, and none is of Mo, W, Ru, Rh or Ir, nor of an exchange between centres, a silylation, an addition to an oxo or a transfer of O.", "In 47 random cases with a rate, most of them small, a separate search from other random starts gave one over ten times higher in 1 (2%), by 300,000 times, and over ten times lower in 2.", "DFT refines only the potential's lowest saddle for a stage, unless that fails. ", "No site's model was checked against a measurement on a surface. So a small difference between two sites may be chance."], "molecules": {"MoOCl4": {"spin": "singlet", "charges_e": ["Mo +0.82"], "dipole_D": 0.01, "symmetry_number": 4}, "Si(NH2)(OSiH3)3": {"spin": "singlet", "reacting_bonds": ["H–N 1.01 Å, order 0.93"], "dipole_D": 1.16, "symmetry_number": 1}, "Mo(NHSi(OSiH3)3)(OH)Cl4": {"spin": "singlet", "reacting_bonds": ["Mo–N 1.89 Å, order 1.27", "H–O 0.97 Å, order 0.91"], "charges_e": ["Mo +0.81"], "dipole_D": 5.05, "symmetry_number": 1}}, "the_parted_bond_in_the_product": "H–N 3.04 Å, order 0.00", "reaction_enthalpy_at_298_K_kJ_mol": {"ωB97M-V": 59.5, "PW6B95-D3(BJ)": 43.1, "PBE0-D3(BJ)": 47.5, "r²SCAN-D4": 45.6, "range": "16.4 kJ/mol, 34% of their mean size", "signs": "agree"}, "of_which_zero_point_kJ_mol": 5.7, "reaction_entropy_at_298_K_J_mol_K": -208.3, "ωB97M-V_reaction_free_energy_at_1_bar_kJ_mol": {"100 °C": 137.7, "200 °C": 159.0, "300 °C": 180.2, "400 °C": 201.2}, "paths": [{"whole_spin": "singlet", "tries": 200, "path": "The lowest found. A lower one may exist.", "stages": [{"repeated": "So it was repeated in ωB97X-V, which gave any structure and vibrations here. ", "saddle_between": "the reactants' complex and the product, by descents on the potential, whose saddle is like this one", "imaginary_mode_cm-1": "1039i", "enthalpy_over_the_free_reactants_at_298_K_kJ_mol": {"ωB97M-V": 142.4, "PW6B95-D3(BJ)": 123.4, "PBE0-D3(BJ)": 121.1, "r²SCAN-D4": 112.6, "range": "29.8 kJ/mol, 24% of their mean size", "signs": "agree"}, "of_which_zero_point_kJ_mol": -5.2, "entropy_at_298_K_J_mol_K": -203.6, "parting": ["H–N 1.51 Å, order 0.19"], "forming": ["Mo–N 2.14 Å, order 0.75", "H–O 1.08 Å, order 0.66"], "charge_on_the_first_reactants_atoms_e": 0.07, "structure_Å": "Mo 0.00 0.00 0.00; Cl 1.57 1.11 1.27; Cl 0.36 -1.74 1.43; Cl 1.03 -1.16 -1.65; Cl 0.06 1.82 -1.39; O -1.69 -0.46 -0.31; N -1.27 1.03 1.39; H -2.08 0.04 0.57; H -0.90 0.98 2.33; Si -2.12 2.53 1.16; O -1.15 3.81 0.96; Si 0.20 4.66 1.37; H -0.18 6.09 1.49; H 0.72 4.17 2.68; H 1.24 4.49 0.33; O -3.06 2.36 -0.14; Si -3.37 2.84 -1.69; H -2.50 3.98 -2.06; H -3.14 1.69 -2.60; H -4.80 3.26 -1.76; O -3.01 2.74 2.49; Si -3.72 3.93 3.39; H -4.82 4.56 2.62; H -2.71 4.96 3.75; H -4.26 3.30 4.62"}]}], "rates": {"°C": [100, 200, 300, 400], "log10_rate_constant_cm3_per_molecule_and_s": {"ωB97M-V": [-36.8, -32.7, -29.9, -28.0], "PW6B95-D3(BJ)": [-34.1, -30.6, -28.2, -26.5], "PBE0-D3(BJ)": [-33.8, -30.3, -28.0, -26.3], "r²SCAN-D4": [-32.6, -29.4, -27.2, -25.7], "range": [4.2, 3.3, 2.7, 2.3]}, "ωB97M-V_log10_chance_per_collision": [-27.1, -23.0, -20.3, -18.4], "ωB97M-V_limited_at_300_°C_by": "a saddle", "ωB97M-V_tunnelling_factor_at_the_highest_saddle": [2.2, 1.6, 1.4, 1.2]}, "run_times": ["search over shapes, conformers and spins, with the learned potential OrbMol-v2, 2 runs (6 to 19 atoms): 31 to 65 s each on 4 vCPUs (AMD EPYC, Intel Xeon).", "ωB97X-D3(BJ) relaxations and vibrations, and single points in four functionals, in PySCF (6 atoms): 326 s on 8 vCPUs (AMD EPYC).", "ωB97X-D3(BJ) relaxations and vibrations, and single points in four functionals, in PySCF (19 atoms): 1,183 s on 16 vCPUs (AMD EPYC).", "search over shapes, conformers and spins, with the learned potential OrbMol-v2 (25 atoms): 205 s on 16 vCPUs (AMD EPYC).", "ωB97X-D3(BJ) relaxations and vibrations, and single points in four functionals, in PySCF (25 atoms): 10,330 s on 32 vCPUs (AMD EPYC).", "search for a reaction's path, with the learned potential OrbMol-v2, 2 runs (25 atoms): 712 to 960 s each on 16 vCPUs (AMD EPYC, Intel Xeon).", "ωB97X-D3(BJ) saddle search and vibrations, and single points in four functionals, in PySCF (25 atoms): 9,413 s on 32 vCPUs (AMD EPYC).", "ωB97X-V saddle search and vibrations, and single points in four functionals, in PySCF (25 atoms): 7,092 s on 32 vCPUs (AMD EPYC).", "ωB97X-D3(BJ) relaxation of a complex, its vibrations, and single points in four functionals, in PySCF (25 atoms): 9,055 s on 32 vCPUs (AMD EPYC)."]}